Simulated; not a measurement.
{"formula": "Li2Ba2USe5", "space_group": "C2/m", "property": "effective masses", "method": {"name": "r²SCAN+rVV10 without spin–orbit coupling or phonons, as the bare bands' conductivity masses, averaged over each edge's carriers at 300 K", "program": "The DFT code and BoltzTraP2 26.3.1"}, "notes": ["A carrier's mass is the harmonic mean over directions.", "The distance to the next band is the least at one k-point, among the states within 0.1 eV of the edge.", "The moments are held in their order, which a real crystal may have lost at 300 K. Another order, even of nearly the same energy, can halve or double a heavy mass.", "Values are capped at 50 mₑ. A heavier mass is only rough, and the interpolation's noise can make it far too light.", "In reality an actinide's 5f bands are much changed by spin–orbit coupling and by correlation, which are left out, so the figures for any edge that is made of them are only a rough guide.", "The remaining notes are on the crystal's structure and ground state.", "A partly filled 5f shell has several states in r²SCAN, and a calculation can end in one that is up to 0.1 eV per atom above the lowest, with another gap and another ranking of the magnetic orders.", "The ground state's moments on uranium are the spins alone, without the orbital moments that spin–orbit coupling brings. The real moments on uranium, and their order, may be quite different, or they may vanish.", "r²SCAN puts the filled 5f levels of uranium too high and the empty ones too low, so the real gap may be much wider than r²SCAN's.", "With spin–orbit coupling a gap in r²SCAN+rVV10 is usually too narrow, so it needn't be nearer the real one than the gap without.", "r²SCAN+rVV10 can choose the wrong magnetic order, or give one to a crystal that really has none."], "caution": "Some of these results are doubtful; see the notes after them.", "structure": {"cell": {"a": 14.147, "b": 4.334, "c": 10.089, "beta": 118.52}, "sites": [["Li", "4i", 0.4269, 0, 0.6757], ["Ba", "4i", 0.1703, 0, 0.7186], ["U", "2a", 0, 0, 0], ["Se", "2d", 0, 0.5, 0.5], ["Se", "4i", 0.1585, 0, 0.3006], ["Se", "4i", 0.3917, 0, 0.0645]], "relaxed_in": "r²SCAN+rVV10", "starting_structure": "a guess, made by putting other elements into another crystal's structure, and relaxing or resizing it with learned potentials"}, "values": {"electron_mass_mₑ": 8.0, "electron_masses_by_direction_mₑ": {"along b": 2.7, "at 19° from the normal to the ab plane": "over 50", "at 19° from a": "over 50"}, "electron_density_of_states_mass_mₑ": 7.9, "effective_density_of_conduction_states_at_300_K_per_cm3": 5.6e+20, "distance_to_the_next_conduction_band_of_its_spin_eV": 0.2, "hole_mass_mₑ": 1.6, "hole_masses_by_direction_mₑ": {"along b": 0.61, "along a": 4.9, "normal to the ab plane": "over 50"}, "hole_density_of_states_mass_mₑ": 2.3, "effective_density_of_valence_states_at_300_K_per_cm3": 8.8e+19, "distance_to_the_next_valence_band_of_its_spin_eV": 0.36}, "ground_state": {"method": "r²SCAN+rVV10", "program": "dft", "energy_above_hull_meV_per_atom": 0, "magnetic_order": "antiferromagnetic"}, "notes_on_the_results": {"notes": ["Electrons: 2.71 mₑ along b, 310 at 19° from the normal to the ab plane and 820 at 19° from a, with a harmonic mean of 8.04. Their density-of-states mass, with all bands and valleys, is 7.88 mₑ. At the edge's own wavevector, the next band of its spin lies 0.25 eV higher. Among the states within 0.1 eV of the edge, that vertical distance falls to about 0.20 eV.", "Holes: 0.61 mₑ along b, 4.89 along a and over 100000 normal to the ab plane, with a harmonic mean of 1.63. Their density-of-states mass, with all bands and valleys, is 2.31 mₑ. At the edge's own wavevector, the next band of its spin lies 0.44 eV lower. Among the states within 0.1 eV of the edge, that vertical distance falls to about 0.36 eV.", "The gap of these bands, 0.60 eV, is well under HSE06's, 2.19, so their edges may be other states than the real ones, or have other shapes.", "The magnetic cell is twice as large as the crystal's primitive cell. That folds the bands, so the next band can be the same one, brought from another wavevector."], "on_the_method": {"known_error": "We have no test on magnets or on bands as narrow as its electrons', whose masses depend strongly on the functional, and whose real carriers often hop as small polarons."}}, "run_times": {"this_property": ["r²SCAN+rVV10 single point with band energies, 6 runs (20 atoms, 80 k-points, spin-polarised): from 36 s (bands at 2 k-points) to 2.6 min (bands at 320 k-points) on 16 vCPUs, summing to 9.2 min.", "BoltzTraP2, band interpolation and Boltzmann transport (20 atoms, 12 bands, 269 irreducible k-points): 4 s on 4 vCPUs (Intel Xeon).", "Together these used 2.5 vCPU-hours."]}}